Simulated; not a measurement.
{"title": "Electromigration barriers: the Y interstitial in Al3Y", "crystal": {"formula": "Al3Y", "structure": "D019", "space group": "P6_3/mmc (194)", "r²SCAN conventional cell's edges in Å, and its angles": [6.299, 6.299, 4.569, 90.0, 90.0, 120.0]}, "method": "Plane-wave PAW DFT in our DFT code, in a periodic cell of 96 sites, at the perfect crystal's lattice at 0 K, with no spin–orbit coupling or zero-point energy. The learned potential PET-MAD proposed the starting structures, and gives none of the values. Structures and vibrations are r²SCAN's, without spin, with 0.25 eV of Gaussian smearing and k-points about 0.25 Å⁻¹ apart. Energies are single points on an interpolated mesh that is three times as fine, extrapolated from 0.15 eV of smearing to none, each with a search for lower electronic and magnetic states at 0.29 Å⁻¹. PBEsol and RPBE take those structures, scaled to their own volumes of the crystal. The smooth cutoff's middle is 360 eV in r²SCAN and 360 eV in the others. Each energy is corrected to zero pressure, by r²SCAN's stress and bulk modulus. The vibrations of form 2 and the saddle of hop 12 were run separately, in 4 minutes on an H100, and aren't among its listed runs.", "lab_check": "This method missed its lab check. The main method differed from the measured values of 12 energies of vacancies' formation and migration by 12% on average; 5 elements' activation energies of self-diffusion by 3% on average; 5 elements' diffusion coefficients at high temperatures by a factor of 6.9 on average (all too low); 7 tracers' activation energies in compounds by 27% on average (5 too high); and 4 tracers' diffusion coefficients in compounds by a factor of 110 on average (all too low). Those are in Al, Co, Cu, Mo, MoSi2, Ni2Si, Ni3Al, NiAl, TiAl and W, and we found no firm value for Ru, Rh or Ir. Only the compounds' tracers were outside our limits. Compounds were taken as exactly stoichiometric, though a slight excess of one element can move their energies by more than these misses.", "our_tests": "In r²SCAN, in five or six crystals of high symmetry, cells of over twice the size moved 24 single defects' formation energies by 2% on average (0.13 eV at most), and 10 vacancies' barriers by 2% (0.08 eV). One of those cells' 9 searches for an interstitial missed its lowest form, by 0.2 eV. Denser k-points moved such energies by under 1% on average, and prefactors by up to threefold. A second search, on another potential, repeated 20 of 20 defects' barriers, and VASP's single points differed on 13 by under 1% on average (0.04 eV at most). A search can still miss a lower form or route. ", "about": "As this defect travels it carries 1 Y atom with it. A migration barrier is the highest saddle of the lowest route found on which the defect advances without end, over the lowest form that has the same atoms, which needn't lie on that route. How much it carries depends on its number too, so the activation energy adds its formation energy, with atoms taken from or given to the bulk. That is an effective energy at 300 °C, with the chemical potentials that the bulk's single defects set at the exact composition. Rates are from classical harmonic transition-state theory, with the forms in equilibrium with each other, and are poor for barriers under about 0.15 eV. All methods use r²SCAN's vibrations of all the free atoms, in which any mode under 1.0 THz counts as that, but for a saddle's unstable one. Diffusion is that of a walk on the listed hops. A hop with no prefactor of its own takes that of r²SCAN's limiting one, and a form with no vibrations of its own takes the entropy of r²SCAN's lowest. The walk's count of parallel paths can be threefold off. The temperatures stand for a working chip, an accelerated test and the hottest step in making its wiring, at zero pressure. The current's force isn't calculated here. Lengths are in Å, volumes in Å³, charges in e and moments in μB. Directions have three indices. Bader charges are rough, and are left out where the program found their basins unstable.", "search": {"about": "The potential tried the extra atom's hops, alone and in exchange with a neighbour. The defect could have at most two further misplaced atoms or empty sites, within about 5 Å. It sought no saddle over 7 eV. r²SCAN screened the likely hops by single points, and refined the lowest routes by climbing-image elastic bands.", "on the potential": {"forms": 11, "elastic bands": 386}, "in r²SCAN": {"single points": 33, "relaxations": 11, "elastic bands": 16}}, "effective formation energy of its lowest form, eV": {"r²SCAN": 5.36, "PBEsol": 4.63, "RPBE": 4.66, "spread": "0.73 eV, or 15% of their mean size"}, "supercell": [[6.2992, -10.9106, 0.0], [-6.2992, -10.9106, 0.0], [0.0, 0.0, -13.7064]], "perfect crystal, in r²SCAN": {"Al": {"mean Bader charge": -0.48, "mean Bader volume": 20.7}, "Y": {"mean Bader charge": 1.43, "mean Bader volume": 16.5}}, "forms, with energies over each method's lowest": [{"form": 1, "energy, eV": {"r²SCAN": 0.0, "PBEsol": 0.0, "RPBE": 0.0}, "in r²SCAN": {"parts": [{"part": "Y interstitial", "neighbours": {"Al": "3 at 2.62, 6 at 2.89"}, "Bader charge": 0.8, "Bader volume": 16.3}], "dumbbell": "Y and Al share Al's site, 2.62 Å apart along about ⟨1-10⟩.", "other atoms far off any site, with that distance": [["Al", 1.04], ["Al", 1.04], ["Al", 1.04]], "structure": {"elements, in order": "Al72Y25", "positions": [[1.7333, -6.2242, -5.7113], [-1.7332, -6.224, -5.7113], [3.1405, -7.0329, -8.0185], [1.4102, -10.0962, -8.0951], [4.9285, -10.1299, -8.0185], [-0.0002, -9.3476, -1.0783], [1.8366, -6.2421, -1.0848], [-1.8365, -6.242, -1.0848], [3.1406, -7.0331, -3.4035], [1.4104, -10.0962, -3.327], [4.9285, -10.1298, -3.4036], [-0.0002, -9.3478, -10.344], [1.8368, -6.2419, -10.3376], [-1.8366, -6.2419, -10.3376], [3.1851, -7.0592, -12.5643], [1.3852, -10.1108, -12.5644], [4.9281, -10.078, -12.5643], [3.1922, -14.755, -5.7112], [4.9254, -11.7529, -5.7113], [2.2653, -12.2182, -5.7113], [-0.0001, -1.595, -8.0377], [-1.7684, -4.6578, -8.0376], [1.7685, -4.6578, -8.0377], [3.125, -14.8355, -1.0849], [4.9615, -11.6544, -1.0848], [1.3533, -11.692, -1.0784], [-0.0002, -1.595, -3.3848], [-1.7684, -4.6578, -3.3849], [1.7685, -4.658, -3.3848], [3.1249, -14.8354, -10.3378], [4.9615, -11.6545, -10.3377], [1.3533, -11.692, -10.344], [0.0, -1.5663, -12.5645], [-1.7932, -4.6722, -12.5645], [1.7933, -4.6722, -12.5645], [-3.192, -14.7551, -5.7112], [-2.265, -12.2187, -5.7112], [-4.9252, -11.7529, -5.7113], [-0.0002, -12.5391, -8.0951], [-1.7878, -15.5692, -8.0187], [1.788, -15.5693, -8.0186], [-3.1248, -14.8355, -1.0848], [-1.3537, -11.6921, -1.0784], [-4.9615, -11.6544, -1.0849], [-0.0003, -12.5394, -3.3272], [-1.7879, -15.5693, -3.4036], [1.788, -15.5694, -3.4037], [-3.1247, -14.8354, -10.3377], [-1.3537, -11.6921, -10.344], [-4.9614, -11.6545, -10.3376], [-0.0002, -12.5103, -12.5645], [-1.7429, -15.5947, -12.5644], [1.7429, -15.5948, -12.5645], [0.0002, -20.2753, -5.711], [1.8109, -17.139, -5.7112], [-1.8107, -17.1388, -5.7112], [-3.1404, -7.033, -8.0185], [-4.9283, -10.1299, -8.0185], [-1.4102, -10.0964, -8.0951], [-0.0001, -20.1891, -1.1386], [1.7362, -17.182, -1.1387], [-1.7361, -17.1821, -1.1386], [-3.1404, -7.033, -3.4037], [-4.9284, -10.1299, -3.4037], [-1.4103, -10.0965, -3.3271], [0.0, -20.1891, -10.2836], [1.7362, -17.182, -10.2836], [-1.736, -17.182, -10.2836], [-3.185, -7.0592, -12.5644], [-4.928, -10.0781, -12.5644], [-1.3855, -10.1108, -12.5644], [0.0, -8.2949, -5.7114], [0.0001, -7.2084, -8.2482], [3.139, -9.0985, -5.711], [0.0, -7.2084, -3.1745], [3.153, -9.0903, -1.1239], [0.0, -7.2689, -12.5643], [3.1531, -9.0903, -10.2982], [3.206, -12.7616, -8.2484], [0.0002, -3.637, -5.7113], [3.2061, -12.7616, -3.1743], [0.0001, -3.637, -1.0946], [3.1537, -12.7314, -12.5645], [0.0, -3.6369, -10.3279], [-3.2062, -12.7617, -8.248], [0.0001, -14.5351, -5.7111], [-3.2064, -12.7618, -3.1745], [0.0, -14.5515, -1.1242], [-3.1539, -12.7315, -12.5645], [0.0001, -14.5514, -10.2983], [0.0, -18.1844, -7.9655], [-3.1384, -9.0987, -5.7111], [0.0, -18.1843, -3.4567], [-3.1531, -9.0902, -1.1242], [0.0, -18.1844, -12.5643], [-3.1531, -9.0902, -10.298], [0.0002, -10.9105, -5.711]]}}}, {"form": 2, "energy, eV": {"r²SCAN": 0.27, "PBEsol": 0.4, "RPBE": 0.3}, "in r²SCAN": {"parts": ["Y on Al's site", {"part": "Al interstitial", "neighbours": {"Al": "1 at 2.38, 2 at 2.48, 2 at 2.64, 2 at 2.80, 1 at 2.99", "Y": "1 at 2.99"}}], "dumbbell": "Al and Al share Al's site, 2.38 Å apart.", "the parts' distances from each other, from an antisite's lattice site": [2.82], "other atoms far off any site, with that distance": [["Al", 1.07], ["Al", 0.73], ["Al", 0.73]], "its vibrations' entropy over form 1's, with thermal expansion, in k": 1.8, "its share of these defects at 300 °C": 0.12}}, {"form": 3, "energy, eV": {"r²SCAN": 0.32, "PBEsol": 0.52, "RPBE": 0.37}, "in r²SCAN": {"parts": ["Y on Al's site", {"part": "Al interstitial", "neighbours": {"Al": "1 at 2.34, 1 at 2.52, 1 at 2.56", "Y": "1 at 2.65, 1 at 2.82"}}], "the parts' distances from each other, from an antisite's lattice site": [3.23], "other atoms far off any site, with that distance": [["Al", 0.9]]}}, {"form": 4, "energy, eV": {"r²SCAN": 0.33, "PBEsol": 0.46, "RPBE": 0.33}, "in r²SCAN": {"parts": ["Y on Al's site", {"part": "Al interstitial", "neighbours": {"Al": "1 at 2.35, 1 at 2.38, 1 at 2.85, 1 at 2.94, 1 at 3.02", "Y": "1 at 2.63, 2 at 2.89, 1 at 2.92"}}], "the parts' distances from each other, from an antisite's lattice site": [3.1], "other atoms far off any site, with that distance": [["Y", 0.67]]}}, {"form": 5, "energy, eV": {"r²SCAN": 0.73, "PBEsol": 0.91, "RPBE": 0.78}, "in r²SCAN": {"parts": ["Y on Al's site", {"part": "Al interstitial", "neighbours": {"Al": "1 at 2.34, 2 at 2.46", "Y": "2 at 2.67"}}], "the parts' distances from each other, from an antisite's lattice site": [4.24], "other atoms far off any site, with that distance": [["Al", 0.7], ["Y", 0.64]]}}, {"form": 6, "energy, eV": {"r²SCAN": 0.82, "PBEsol": 0.93, "RPBE": 0.8}, "in r²SCAN": {"parts": ["Y on Al's site", {"part": "Al interstitial", "neighbours": {"Al": "1 at 2.29, 1 at 2.46, 2 at 2.78", "Y": "1 at 2.56, 2 at 2.95"}}], "the parts' distances from each other, from an antisite's lattice site": [3.29], "other atoms far off any site, with that distance": [["Y", 0.68], ["Al", 0.67]]}}, {"form": 7, "energy, eV": {"r²SCAN": 1.55, "PBEsol": 1.69, "RPBE": 1.6}, "in r²SCAN": {"parts": [{"part": "Y interstitial", "neighbours": {"Y": "1 at 2.42", "Al": "3 at 2.71"}}], "dumbbell": "Y and Y share Y's site, 2.42 Å apart along about ⟨001⟩.", "other atoms far off any site, with that distance": [["Y", 1.21]]}}], "hops, with energies likewise": [{"hop": 1, "from form": 3, "to form": 2, "moves": ["Al goes 1.09 Å along about ⟨-122⟩", "Al goes 0.78 Å along about ⟨1-11⟩, from off the sites to Al's site"], "saddle, eV": {"r²SCAN": 0.34, "PBEsol": 0.49, "RPBE": 0.38}}, {"hop": 2, "from form": 4, "to form": 2, "moves": ["Al goes 1.5 Å, from off the sites to Al's site", "Al goes 1.46 Å, from Al's site to off the sites"], "saddle, eV": {"r²SCAN": 0.45, "PBEsol": 0.61, "RPBE": 0.46}}, {"hop": 3, "from form": 5, "to form": 2, "moves": ["Al goes 2.27 Å, from Al's site to off the sites", "Al goes 1.66 Å along about ⟨1-10⟩, from off the sites to Al's site", "Al goes 1.08 Å along about ⟨210⟩, from Al's site to off the sites"], "saddle, eV": {"r²SCAN": 0.74, "PBEsol": 0.87, "RPBE": 0.75}}, {"hop": 4, "from form": 6, "to form": 2, "moves": ["Al goes 2.46 Å, from Al's site to off the sites", "Al goes 1.58 Å, from off the sites to Al's site", "Al goes 0.94 Å, from Al's site to off the sites"], "saddle, eV": {"r²SCAN": 0.85, "PBEsol": 0.96, "RPBE": 0.83}}, {"hop": 5, "from form": 5, "to form": 5, "moves": ["Al goes 1.59 Å along about ⟨010⟩", "Al goes 1.41 Å along about ⟨2-10⟩, from off the sites to Al's site", "Al goes 1.41 Å, from Al's site to off the sites"], "saddle, eV": {"r²SCAN": 0.88, "PBEsol": 0.95, "RPBE": 0.92}}, {"hop": 6, "from form": 3, "to form": 6, "moves": ["Al goes 2.57 Å"], "saddle, eV": {"r²SCAN": 0.86, "PBEsol": 1.03, "RPBE": 0.85}}, {"hop": 7, "from form": 4, "to form": 3, "moves": ["Al goes 2.59 Å", "Al goes 1.75 Å along about ⟨1-21⟩, from Al's site to off the sites"], "saddle, eV": {"r²SCAN": 0.97, "PBEsol": 1.1, "RPBE": 0.91}}, {"hop": 8, "from form": 4, "to form": 1, "moves": ["Al goes 2.89 Å along about ⟨10-2⟩", "Y goes 2.01 Å along about ⟨120⟩, from Al's site to off the sites", "Al goes 1.06 Å along about ⟨1-10⟩, from Al's site to off the sites", "Al goes 1.0 Å along about ⟨210⟩, from Al's site to off the sites"], "saddle, eV": {"r²SCAN": 1.37, "PBEsol": 1.42, "RPBE": 1.25}, "note": "To within 0.15 Å, its saddle is also that of hop 9, and they share its rate in the diffusion."}, {"hop": 9, "from form": 1, "to form": 3, "moves": ["Al goes 3.4 Å", "Y goes 1.95 Å along about ⟨120⟩, from off the sites to Al's site", "Al goes 1.06 Å along about ⟨210⟩, from off the sites to Al's site", "Al goes 1.05 Å along about ⟨1-10⟩, from off the sites to Al's site"], "saddle, eV": {"r²SCAN": 1.37, "PBEsol": 1.42, "RPBE": 1.25}, "note": "To within 0.15 Å, its saddle is also that of hop 8, and they share its rate in the diffusion."}, {"hop": 10, "from form": 7, "to form": 5, "moves": ["Al goes 1.85 Å, from Al's site to Al's site", "Y goes 1.79 Å along about ⟨21-2⟩, from off the sites to Al's site", "Al goes 1.56 Å along about ⟨1-10⟩, from Al's site to off the sites"], "saddle, eV": {"r²SCAN": 1.66, "PBEsol": 1.69, "RPBE": 1.7}, "r²SCAN Vineyard prefactor from form 1, THz": 29.0, "note": "To within 0.15 Å, its saddle is also that of hop 11, and they share its rate in the diffusion."}, {"hop": 11, "from form": 7, "to form": 2, "moves": ["Al goes 2.45 Å, from Al's site to off the sites", "Y goes 2.08 Å along about ⟨212⟩, from off the sites to Al's site", "Al swings aside and back", "Al goes 0.99 Å, from Al's site to off the sites", "Y goes 1.07 Å along about ⟨001⟩, from off the sites to Y's site"], "saddle, eV": {"r²SCAN": 1.66, "PBEsol": 1.69, "RPBE": 1.7}, "r²SCAN Vineyard prefactor from form 1, THz": 29.0, "note": "To within 0.15 Å, its saddle is also that of hop 10, and they share its rate in the diffusion."}, {"hop": 12, "from form": 1, "to form": 1, "moves": ["Y goes 2.28 Å along about ⟨001⟩"], "saddle, eV": {"r²SCAN": 1.67, "PBEsol": 1.54, "RPBE": 1.43}, "r²SCAN Vineyard prefactor from form 1, THz": 29.0}], "directions": {"in the basal plane": {"the hops in one period of r²SCAN's route, each in some orientation and sense": [11, 2, 8, 8, 2, 11], "limiting hop": {"r²SCAN": 11, "PBEsol": 10, "RPBE": 10}, "migration barrier, eV": {"r²SCAN": 1.66, "PBEsol": 1.69, "RPBE": 1.7, "spread": "0.04 eV, or 2% of their mean size"}, "activation energy, with its formation, eV": {"r²SCAN": 7.02, "PBEsol": 6.33, "RPBE": 6.36, "spread": "0.69 eV, or 11% of their mean size"}, "r²SCAN migration volume": -0.4, "rates": {"r²SCAN unstable mode, i THz": 1.3, "r²SCAN Vineyard prefactor from form 1, in the fixed cell, THz": 29.0, "modes too soft to be harmonic, which count as 1.0 THz, with a slightly unstable one negative": [0.9], "prefactor with thermal expansion, as used, THz": 27.0, "prefactor in a method with another limiting hop or lowest form, from r²SCAN's vibrations of those, with thermal expansion, as used, THz": {"PBEsol": 27.0, "RPBE": 27.0}, "log10 of the passages over one such saddle each way, per second, over the number of defects in the lowest form": {"100 °C": {"r²SCAN": -9.0, "PBEsol": -9.5, "RPBE": -9.5, "spread": 0.5}, "300 °C": {"r²SCAN": -1.2, "PBEsol": -1.5, "RPBE": -1.5, "spread": 0.3}, "400 °C": {"r²SCAN": 1.0, "PBEsol": 0.7, "RPBE": 0.7, "spread": 0.3}}}, "log10 of the defect's own diffusion coefficient at 300 °C, in cm²/s": {"r²SCAN": -15.3, "PBEsol": -15.6, "RPBE": -15.6}, "limiting saddle, in r²SCAN": {"moving atoms": [{"element": "Al", "off the straight line": 0.33, "neighbours": {"Al": "1 at 2.43, 1 at 2.48, 1 at 2.54, 1 at 2.56, 1 at 2.87, 1 at 2.94", "Y": "1 at 2.58, 1 at 3.04"}}, {"element": "Y", "off the straight line": 0.57, "neighbours": {"Y": "1 at 2.52, 1 at 3.16", "Al": "1 at 2.58, 1 at 2.75, 1 at 2.86, 1 at 3.02, 1 at 3.08, 1 at 3.15"}}, {"element": "Al", "off the straight line": 0.3, "neighbours": {"Al": "1 at 2.48, 2 at 2.82, 1 at 2.91, 1 at 2.92, 1 at 3.15, 1 at 3.21, 1 at 3.32", "Y": "1 at 2.88, 1 at 2.99, 1 at 3.02, 1 at 3.32"}}, {"element": "Al", "off the straight line": 0.05, "neighbours": {"Al": "1 at 2.74, 2 at 2.79, 3 at 2.83, 1 at 2.87", "Y": "1 at 3.09, 1 at 3.12, 1 at 3.14, 1 at 3.24"}}, {"element": "Y", "off the straight line": 0.4, "neighbours": {"Y": "1 at 2.52", "Al": "1 at 2.70, 1 at 2.82, 1 at 2.94, 1 at 3.00, 2 at 3.09"}}], "structure": {"elements, in order": "Al72Y25", "positions": [[0.0234, -9.3322, -5.6788], [1.7772, -6.2233, -5.7183], [-1.7565, -6.1604, -5.6503], [3.1557, -6.9941, -7.9644], [1.4129, -10.1573, -7.9415], [4.9535, -10.163, -7.9911], [0.0338, -9.2794, -1.2169], [1.7683, -6.3004, -1.1456], [-1.7805, -6.2752, -1.1404], [3.1506, -7.0219, -3.4623], [1.3551, -10.13, -3.4575], [4.9381, -10.1146, -3.5], [0.0572, -9.3414, -10.2402], [1.7803, -6.2744, -10.2548], [-1.7584, -6.0928, -10.2092], [3.145, -7.1437, -12.5665], [1.5273, -10.1003, -12.5556], [4.4511, -10.0717, -12.4913], [3.1519, -14.6965, -5.6754], [4.9489, -11.7145, -5.6987], [1.3777, -11.7261, -5.6753], [-0.0222, -1.6543, -7.9757], [-1.7399, -4.4799, -7.9521], [1.7741, -4.6377, -7.9765], [3.1466, -14.8378, -1.1513], [4.9965, -11.6063, -1.0967], [1.3558, -11.6763, -1.1445], [0.0182, -1.5578, -3.4393], [-1.783, -4.6537, -3.4098], [1.7887, -4.675, -3.4309], [3.1473, -14.6612, -10.2534], [4.814, -11.7689, -10.2705], [1.3998, -11.7192, -10.2772], [-0.0715, -1.7671, -12.5493], [-1.7726, -4.6669, -12.5682], [1.7735, -4.7438, -12.5779], [-3.1494, -14.7479, -5.7214], [-1.3863, -11.7326, -5.68], [-4.8837, -11.7215, -5.7092], [0.033, -12.5556, -7.9901], [-1.7598, -15.5456, -7.9919], [1.7307, -15.3983, -7.9729], [-3.1492, -14.8655, -1.156], [-1.3667, -11.7043, -1.1892], [-4.8663, -11.7492, -1.2391], [-0.0001, -12.4948, -3.4181], [-1.7833, -15.5761, -3.429], [1.7794, -15.5499, -3.4094], [-3.1528, -14.8341, -10.2815], [-1.368, -11.6565, -10.321], [-5.0797, -11.8838, -10.2525], [0.0748, -12.5355, -12.5718], [-1.7861, -15.6673, -12.5825], [1.7809, -15.5982, -12.5509], [0.0242, -20.2495, -5.7243], [1.7735, -17.0608, -5.6706], [-1.7882, -17.1195, -5.7393], [-3.1546, -6.6831, -7.8295], [-4.971, -10.1935, -7.9805], [-1.2159, -10.2166, -7.8846], [-0.0848, -20.0272, -1.4368], [1.7624, -17.1781, -1.1631], [-1.7658, -17.2214, -1.1665], [-3.1499, -7.0506, -3.4294], [-4.8706, -10.0888, -3.4941], [-1.4134, -10.0995, -3.4553], [-0.0128, -20.3406, -10.3231], [1.7974, -17.072, -10.2209], [-1.774, -17.182, -10.2619], [-3.1379, -7.0355, -12.4885], [-5.7431, -10.2509, -13.0928], [-1.0568, -10.1698, -12.7008], [-0.023, -7.2635, -7.9514], [3.1696, -9.0869, -5.7176], [-0.0033, -7.264, -3.4543], [3.1205, -9.0971, -1.2737], [-0.026, -7.2914, -12.5222], [3.1403, -9.0745, -10.127], [3.1461, -12.6668, -7.9207], [0.0228, -3.6178, -5.6564], [3.1741, -12.7121, -3.3712], [0.004, -3.6572, -1.1739], [3.1244, -12.7844, -12.6512], [0.0112, -3.692, -10.285], [-3.1311, -12.7125, -8.0426], [-0.0162, -14.5292, -5.662], [-3.1386, -12.7538, -3.4097], [-0.0107, -14.5592, -1.1414], [-3.1262, -12.8874, -12.6354], [-0.0308, -14.5455, -10.3158], [0.0296, -18.1847, -7.9798], [-3.1336, -9.0365, -5.8075], [0.0066, -18.1227, -3.5391], [-3.1646, -9.0914, -1.1594], [0.0009, -18.2247, -12.5507], [-2.907, -8.728, -9.5828], [2.7011, 1.0005, 2.0133]]}}}, "along c": {"the hops in one period of r²SCAN's route, each in some orientation and sense": [11, 4, 4, 11], "limiting hop": {"r²SCAN": 11, "PBEsol": 12, "RPBE": 12}, "migration barrier, eV": {"r²SCAN": 1.66, "PBEsol": 1.54, "RPBE": 1.43, "spread": "0.23 eV, or 15% of their mean size"}, "form 1 isn't on this route, whose barrier from its own lowest form is, in eV": {"r²SCAN": 1.38, "PBEsol": 1.3, "RPBE": 1.39}, "activation energy, with its formation, eV": {"r²SCAN": 7.02, "PBEsol": 6.17, "RPBE": 6.09, "spread": "0.93 eV, or 15% of their mean size"}, "r²SCAN migration volume": -0.4, "rates": {"r²SCAN unstable mode, i THz": 1.3, "r²SCAN Vineyard prefactor from form 1, in the fixed cell, THz": 29.0, "modes too soft to be harmonic, which count as 1.0 THz, with a slightly unstable one negative": [0.9], "prefactor with thermal expansion, as used, THz": 27.0, "prefactor in a method with another limiting hop or lowest form, from r²SCAN's vibrations of those, with thermal expansion, as used, THz": {"PBEsol": 110.0, "RPBE": 110.0}, "log10 of the passages over one such saddle each way, per second, over the number of defects in the lowest form": {"100 °C": {"r²SCAN": -9.0, "PBEsol": -6.8, "RPBE": -5.2, "spread": 3.8}, "300 °C": {"r²SCAN": -1.2, "PBEsol": 0.5, "RPBE": 1.5, "spread": 2.7}, "400 °C": {"r²SCAN": 1.0, "PBEsol": 2.5, "RPBE": 3.4, "spread": 2.4}}}, "log10 of the defect's own diffusion coefficient at 300 °C, in cm²/s": {"r²SCAN": -15.3, "PBEsol": -14.8, "RPBE": -13.8}, "limiting saddle, in r²SCAN": {"moving atoms": [{"element": "Al", "off the straight line": 0.33, "neighbours": {"Al": "1 at 2.43, 1 at 2.48, 1 at 2.54, 1 at 2.56, 1 at 2.87, 1 at 2.94", "Y": "1 at 2.58, 1 at 3.04"}}, {"element": "Y", "off the straight line": 0.57, "neighbours": {"Y": "1 at 2.52, 1 at 3.16", "Al": "1 at 2.58, 1 at 2.75, 1 at 2.86, 1 at 3.02, 1 at 3.08, 1 at 3.15"}}, {"element": "Al", "off the straight line": 0.3, "neighbours": {"Al": "1 at 2.48, 2 at 2.82, 1 at 2.91, 1 at 2.92, 1 at 3.15, 1 at 3.21, 1 at 3.32", "Y": "1 at 2.88, 1 at 2.99, 1 at 3.02, 1 at 3.32"}}, {"element": "Al", "off the straight line": 0.05, "neighbours": {"Al": "1 at 2.74, 2 at 2.79, 3 at 2.83, 1 at 2.87", "Y": "1 at 3.09, 1 at 3.12, 1 at 3.14, 1 at 3.24"}}, {"element": "Y", "off the straight line": 0.4, "neighbours": {"Y": "1 at 2.52", "Al": "1 at 2.70, 1 at 2.82, 1 at 2.94, 1 at 3.00, 2 at 3.09"}}], "structure": {"elements, in order": "Al72Y25", "positions": [[0.0234, -9.3322, -5.6788], [1.7772, -6.2233, -5.7183], [-1.7565, -6.1604, -5.6503], [3.1557, -6.9941, -7.9644], [1.4129, -10.1573, -7.9415], [4.9535, -10.163, -7.9911], [0.0338, -9.2794, -1.2169], [1.7683, -6.3004, -1.1456], [-1.7805, -6.2752, -1.1404], [3.1506, -7.0219, -3.4623], [1.3551, -10.13, -3.4575], [4.9381, -10.1146, -3.5], [0.0572, -9.3414, -10.2402], [1.7803, -6.2744, -10.2548], [-1.7584, -6.0928, -10.2092], [3.145, -7.1437, -12.5665], [1.5273, -10.1003, -12.5556], [4.4511, -10.0717, -12.4913], [3.1519, -14.6965, -5.6754], [4.9489, -11.7145, -5.6987], [1.3777, -11.7261, -5.6753], [-0.0222, -1.6543, -7.9757], [-1.7399, -4.4799, -7.9521], [1.7741, -4.6377, -7.9765], [3.1466, -14.8378, -1.1513], [4.9965, -11.6063, -1.0967], [1.3558, -11.6763, -1.1445], [0.0182, -1.5578, -3.4393], [-1.783, -4.6537, -3.4098], [1.7887, -4.675, -3.4309], [3.1473, -14.6612, -10.2534], [4.814, -11.7689, -10.2705], [1.3998, -11.7192, -10.2772], [-0.0715, -1.7671, -12.5493], [-1.7726, -4.6669, -12.5682], [1.7735, -4.7438, -12.5779], [-3.1494, -14.7479, -5.7214], [-1.3863, -11.7326, -5.68], [-4.8837, -11.7215, -5.7092], [0.033, -12.5556, -7.9901], [-1.7598, -15.5456, -7.9919], [1.7307, -15.3983, -7.9729], [-3.1492, -14.8655, -1.156], [-1.3667, -11.7043, -1.1892], [-4.8663, -11.7492, -1.2391], [-0.0001, -12.4948, -3.4181], [-1.7833, -15.5761, -3.429], [1.7794, -15.5499, -3.4094], [-3.1528, -14.8341, -10.2815], [-1.368, -11.6565, -10.321], [-5.0797, -11.8838, -10.2525], [0.0748, -12.5355, -12.5718], [-1.7861, -15.6673, -12.5825], [1.7809, -15.5982, -12.5509], [0.0242, -20.2495, -5.7243], [1.7735, -17.0608, -5.6706], [-1.7882, -17.1195, -5.7393], [-3.1546, -6.6831, -7.8295], [-4.971, -10.1935, -7.9805], [-1.2159, -10.2166, -7.8846], [-0.0848, -20.0272, -1.4368], [1.7624, -17.1781, -1.1631], [-1.7658, -17.2214, -1.1665], [-3.1499, -7.0506, -3.4294], [-4.8706, -10.0888, -3.4941], [-1.4134, -10.0995, -3.4553], [-0.0128, -20.3406, -10.3231], [1.7974, -17.072, -10.2209], [-1.774, -17.182, -10.2619], [-3.1379, -7.0355, -12.4885], [-5.7431, -10.2509, -13.0928], [-1.0568, -10.1698, -12.7008], [-0.023, -7.2635, -7.9514], [3.1696, -9.0869, -5.7176], [-0.0033, -7.264, -3.4543], [3.1205, -9.0971, -1.2737], [-0.026, -7.2914, -12.5222], [3.1403, -9.0745, -10.127], [3.1461, -12.6668, -7.9207], [0.0228, -3.6178, -5.6564], [3.1741, -12.7121, -3.3712], [0.004, -3.6572, -1.1739], [3.1244, -12.7844, -12.6512], [0.0112, -3.692, -10.285], [-3.1311, -12.7125, -8.0426], [-0.0162, -14.5292, -5.662], [-3.1386, -12.7538, -3.4097], [-0.0107, -14.5592, -1.1414], [-3.1262, -12.8874, -12.6354], [-0.0308, -14.5455, -10.3158], [0.0296, -18.1847, -7.9798], [-3.1336, -9.0365, -5.8075], [0.0066, -18.1227, -3.5391], [-3.1646, -9.0914, -1.1594], [0.0009, -18.2247, -12.5507], [-2.907, -8.728, -9.5828], [2.7011, 1.0005, 2.0133]]}}}}, "for reference, copper's vacancy, calculated alike": {"migration barrier, eV": {"r²SCAN": 0.81, "PBEsol": 0.82, "RPBE": 0.69}, "activation energy, with its formation, eV": {"r²SCAN": 1.96, "PBEsol": 2.07, "RPBE": 1.68}}, "doubts": ["Some of these results are doubtful; see the notes after them."], "notes_on_the_results": {"doubts": ["The potential's search left paths untried or unsettled that might be lower."]}, "run_times": ["r²SCAN relaxation of the crystal, and its stresses in each functional, in our DFT code (8 atoms): 59 s on 16 vCPUs (AMD EPYC).", "r²SCAN relaxation in our DFT code (96 atoms): 11 s on 16 vCPUs (AMD EPYC).", "r²SCAN single point, with a search for lower electronic states, in our DFT code (96 atoms): 226 s on 16 vCPUs (AMD EPYC).", "PBEsol single point, with a search for lower electronic states, in our DFT code, 20 runs (96 to 97 atoms): 11 to 25 s each on one H200.", "RPBE single point, with a search for lower electronic states, in our DFT code, 20 runs (96 to 97 atoms): 11 to 19 s each on one H200.", "r²SCAN vibrations in our DFT code, 5 runs (96 to 97 atoms): 9 to 275 s each on one H200.", "search for forms and paths on a learned potential (97 atoms): 3,763 s on 16 vCPUs (AMD EPYC).", "r²SCAN single points on proposed structures in our DFT code, 6 runs (97 atoms): 8 to 17 s each on one H200.", "r²SCAN relaxation in our DFT code, 11 runs (97 atoms): 7 to 15 s each on one H200.", "r²SCAN climbing-image elastic band in our DFT code, 16 runs (97 atoms): 14 to 23 s each on one H200.", "r²SCAN single point, with a search for lower electronic states, in our DFT code, 19 runs (97 atoms): 15 to 24 s each on one H200."]}